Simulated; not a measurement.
{"series": "Reactions at a model of a pair of neighbouring silanols (silica, as HOSiH2OSiH2OH), at its H–OSiH2OSiH2OH, by way of its other OH: addition", "what_changes": "the molecule", "about": "These values are gathered from the members' own records, and the series may have further members that aren't given here. A pair of members is compared in the methods that have both. The methods disagree on it if two put it in opposite orders, each by more than any stated margin, and it's otherwise too close to tell if one is within that margin. Signs are counted likewise. A percentage is null where the mean size is within the margin. Agreement between methods doesn't show that they're right.", "quantities": [{"quantity": "the enthalpy of the fastest path's highest saddle over the free reactants at 298 K, in kJ/mol", "methods_and_checks": ["Single points in def2-TZVPD in PySCF, on ωB97X-D3(BJ) structures (or in a few cases ωB97X-V's) that the learned potential OrbMol-v2 proposed, with harmonic thermal terms. Each is one reaction of free molecules in the gas, which was listed by rule, and the pair may react faster in another way. Against measurements on small molecules, ωB97M-V missed three of our five marks. Its reaction enthalpies are off by 7 kJ/mol on average (8%) in 27 cases with no transition metal, which passed, and by 20 (24%) in 14 with one, which missed. Its 16 rates of abstraction are off threefold on average, which passed. Its 12 other rates are off twentyfold, and their changes between like cases by 106%, which missed. The worst are its only two of transition metals: Ti(NMe2)4 with NH3 is ten million times too slow, for no known reason, and Fe(CO)4 with H2, which changes spin, 20,000 times too fast. Its 20 activation energies are off by 7 kJ/mol (42%), which missed. In that order CCSD(T), which lacks that Ti case, is off by 6%, 16%, elevenfold, eightfold and 21%. Four more cases have no calculated rate. Nearly all the rates are of silanes and germanes, and none is of Mo, W, Ru, Rh or Ir, nor of an exchange between centres, a silylation, an addition to an oxo or a transfer of O. The second reactant is a small molecule that stands for one site of a surface, and its other groups only cap the bonds that would go on into the solid. It's free in the gas, so it lacks the solid's stiffness, crowding and neighbouring sites, and a cap that bends round and binds can set a value or a trend. Each molecule is taken as a monomer, though some dimerise, as many of Al's do. No site's model was checked against a measurement on a surface. So a small difference between two sites may be chance."], "members": [{"member": "MoO2Br2 + HOSiH2OSiH2OH → MoO(OSiH2OSiH2OH)(OH)Br2", "note": "Only paths on which the neighbouring OH passes the proton on were sought here, and the direct one may be lower.", "ωB97M-V": 39.6, "PBE0-D3(BJ)": 29.3, "r²SCAN-D4": 25.4}, {"member": "MoOF4 + HOSiH2OSiH2OH → Mo(OSiH2OSiH2OH)(OH)F4", "note": "Only paths on which the neighbouring OH passes the proton on were sought here, and the direct one may be lower."}, {"member": "RuO4 + HOSiH2OSiH2OH → RuO3(OSiH2OSiH2OH)(OH)", "note": "Only paths on which the neighbouring OH passes the proton on were sought here, and the direct one may be lower. Its own record has other doubts.", "ωB97M-V": 126.3, "PW6B95-D3(BJ)": 125.2, "PBE0-D3(BJ)": 113.1, "r²SCAN-D4": 96.6}]}]}